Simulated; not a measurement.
{"formula": "Rb2ZrSi3O9", "space_group": "P6_3/m", "property": "orbital make-up of the electronic states", "method": {"name": "r²SCAN, with Löwdin's projections of the states", "program": "our DFT code", "known_error": "In our tests on 61 crystals, our DFT code and VASP agreed within 0.05 eV on a centre and 1 point on a share nine times in ten, but another choice of orbitals often changes a share by 10 to 60% of itself, and typically moves a centre by 0.1 eV, or by 0.3 for an early metal's d and 0.7 for a metal's p."}, "notes": ["Our DFT code projects the states on free atoms' orbitals, made orthogonal by Löwdin's method, and our own script averages over energy, so counts and shares are approximate.", "A shell's centre is the mean energy of the middle 80% of its filled states, over all its element's atoms, and its marks are the means around their 10% and 90% points. Its count includes its share of the bonds, so a formally empty shell has one too.", "What a shell has below the lowest energy that is counted, as in the 2s bands of N, O and F, is left out, so its count can be short.", "Energies are from the valence-band top, and states are counted down to −12 eV, or −17 for Rb 4p. A shell may have gaps between its marks, so its centre is a mean and needn't be a level. Weight in a distant band can pull a mark far out, and the centre too.", "The shares of the highest filled and the lowest empty state are means over any states that are degenerate with them. Those within 0.3 eV can differ, since a flatter band nearby can outweigh that state.", "The rest of the states lies in shells that aren't named, such as most elements' outer s, or in no orbital, as between the atoms. At the lowest empty state it is so large that the named shells are a poor description. Most metals' empty p shells aren't projected on, so their neighbours' counts and shares take in part of that weight.", "These states are calculated without spin–orbit coupling, which would split Rb 4p.", "The remaining notes are on the crystal's structure and ground state.", "The gap in r²SCAN is typically 20 to 30% too narrow, by our tests."], "values": {"filled_shells": {"Rb 4p": {"electrons_per_atom": 6.0, "centre_eV": -8.69, "lower_mark_eV": -8.9, "upper_mark_eV": -8.5}, "Zr 4d": {"electrons_per_atom": 1.7, "centre_eV": -3.07, "lower_mark_eV": -5.1, "upper_mark_eV": -1.3}, "Si 3p": {"electrons_per_atom": 0.9, "centre_eV": -4.13, "lower_mark_eV": -6.7, "upper_mark_eV": -1.5}, "O 2p": {"electrons_per_atom": 5.1, "centre_eV": -2.31, "lower_mark_eV": -5.6, "upper_mark_eV": -0.4}}, "shares_within_0.3_eV_of_the_valence_band_top_percent": {"O 2p": 97, "Zr 4d": 1, "the rest": 2}, "shares_within_0.3_eV_of_the_conduction_band_bottom_percent": {"Zr 4d": 75, "O 2p": 8, "Si 3p": 6, "the rest": 10}, "shares_of_the_highest_filled_state_percent": {"O 2p": 97, "Zr 4d": 1, "the rest": 1}, "shares_of_the_lowest_empty_state_percent": {"Zr 4d": 1, "O 2p": 1, "the rest": 98}}, "structure": {"cell": {"a": 7.065, "c": 10.265}, "sites": [["Rb", "4f", "1/3", "2/3", 0.0589], ["Zr", "2b", 0, 0, 0], ["Si", "6h", 0.3873, 0.1359, 0.25], ["O", "6h", 0.4948, 0.4035, 0.25], ["O", "12i", 0.034, 0.777, 0.6172]], "relaxed_in": "r²SCAN", "starting_structure": "a guess, made by putting other elements into another crystal's structure, and relaxing or resizing it with learned potentials"}, "ground_state": {"method": "r²SCAN", "program": "our DFT code", "energy_above_hull_meV_per_atom": 0, "magnetic_order": "none"}, "notes_on_the_results": {"notes": ["The highest energy at which Rb 4p holds most of the states is −8.51 eV, and the next band begins 0.95 eV above that."]}, "run_times": {"this_property": ["Our DFT code, r²SCAN single point with density of states (30 atoms, 48 k-points, 486-point k-mesh for the density of states): 49 s on 16 vCPUs (Intel Xeon)."]}}